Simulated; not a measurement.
{"series": "Thermal ALD from MoO2(acac)2 and NH3", "what_changes": "the film or its face", "about": "These values are gathered from the members' own records, and the series may have further members that aren't given here. A pair of members is compared in the methods that have both. The methods disagree on it if two put it in opposite orders, each by more than any stated margin, and it's otherwise too close to tell if one is within that margin. Signs are counted likewise. A percentage is null where the mean size is within the margin. Agreement between methods doesn't show that they're right.", "quantities": [{"quantity": "the lowest temperature at which one dose of the precursor by itself leaves a C atom a nm² in broken ligands, in K", "methods_and_checks": ["Our own mean-field simulations of thermal ALD on one face of the film, every 25 °C from 50 to 650 °C, with rate constants from plane-wave DFT: rev-vdW-DF2's structures and vibrations, and each functional's single points. Doses are 10 Pa of the precursor for 2 s and 100 Pa of each co-reactant for 10 s. optB88-vdW is close kin to rev-vdW-DF2, and RPBE has no dispersion, which can give a molecule a false barrier to landing. The model has only the film's own surface and buries free carbon only where a quantity says so, so it can miss the decomposition that ends a real window. It assumes that by-products never return, so that an uphill cycle can run, that a dose of Si or B limits itself, and that just one layer of a compound film can react in a cycle, and mixes freely. It also assumes that H and a co-reactant's own species don't crowd the precursor's, though in DFT's layers they do. Many windows rest on that, so a note gives rev-vdW-DF2's value with shared crowding where it differs. Each cycle has its own list of steps, whose choice can change a carbon-bearing precursor's growth hundreds of times, and decide whether there is any. A full layer can jam, since a step's products need their whole size in it, which can give a false lack of growth. Growth can be very sensitive to those sizes: making one residue 7% smaller cut one cycle's a hundredfold, and giving fragments that differ only in H their own sizes, in place of one, moved some onsets by over 200 K, in several functionals alike. Growth counts as the film's where it's near its composition, the precursor doesn't go on depositing with its residues, and no one foreign solid stays favoured, with over one atom a nm² of its foreign elements on the face, through all the doses (in unlimited growth, the precursor's) of the last cycle, or of most of the last ones where they swing. One usually is after some dose, so a real film may be impure. Growth doesn't count as self-limited where a longer dose of the precursor, or of a co-reactant with Al or Zn, was found to raise the deposit steeply, to several layers. All four functionals put every checked deposition from a halide, a carbonyl or RuO4 too far uphill, by about half of its enthalpy's mean size, so a lack of growth, or etching, may be false even where they agree. This model missed our pass mark against published processes (70% of each outcome right, and temperatures within 50 K, better than guessing their median and 75% in order). So did an earlier version, whose cases guided its changes. It ran at its own doses, on flat faces, and is fitted to no case, but wasn't built blind to any. Growth counted, self-limited or not, at any temperature that the paper tried, unless one foreign solid stayed favoured. The figures are rev-vdW-DF2's. Its new cases are too few for a pass. Of 6 processes that grew the metal, it grew it in 3, but all of those are just old cases with one more dose. In 6 that grew an oxide or a nitride, it grew no metal, but nothing else either. For 7 precursors, its temperatures of decomposition were a mean 219 K from the published ones (42% of the absolute temperature; +162 K with its sign), or 120 K (23%; +40 K) if their carbon can become graphite, against 85 K for guessing their median. Many of the published ones are only upper bounds, and one is disputed. On the old cases, which are no test of the changes, it grew the metal in 19 of the 24 that did (RPBE in 4, and rev-vdW-DF2 in 2 if every adsorbate crowds every other), and wrongly in 3 of the 11 that didn't. It was off by 78 K (16%; +58 K) in 18 lowest reported temperatures of growth, against 47 K for guessing, and by 267 K (50%; +255 K) in 8 of decomposition, or 126 K (24%; +37 K) with graphite, against 86 K. Temperatures outside 50 to 650 °C count as those ends, and without graphite 9 of the 15 precursors didn't decompose below 650 °C. Most of the processes that grew the metal burn the ligands of Ru, Rh or Ir, and none confirms the model's growth from a chloride, or of a silicide or an aluminide. The model also missed our pass mark on published processes for Co, Cu, Ni, Pt, W and four nitrides, with no silicide or aluminide among them. They were listed beforehand, but the model was then changed after runs on closely related cycles, and a few weren't calculated. In rev-vdW-DF2 it grew the metal in 13 of 15 that did (7 if every adsorbate crowds every other, and 4 in RPBE), though two of those were only a Cu precursor's own decomposition. The count stayed at 13 until more of nitrogen's steps were added, which made it 14, but that came after these results had been seen, so the gain is no test. It grew the metal in just 2 of 12 more that had been set aside as poorer tests. It grew a conducting nitride in 2 of 10 that did, and only from 450 °C. Of 28 that gave an oxide, another nitride or nothing, it wrongly grew the conductor in 11 (4 with that crowding), and nothing in 14. With O₂ or O₃ as the only co-reactant, all 12 processes of Co, Cu, Ni and W really gave oxides, but it gave the metal in 7. It was off by a mean 122 K (23% of the absolute temperature; +89 K with its sign) in 11 lowest reported temperatures of growth, most of all on the nitrides, against 79 K for guessing their median. In 11 temperatures of decomposition, many only bounds and none on Cu or Ni, it was off by 264 K (51%; +264 K), or 135 K (26%; +84 K) with graphite, against 66 K. Those figures count as 650 °C the 2 that didn't grow below that, and the 7 that didn't decompose (1 with graphite)."], "members": [{"member": "Mo(110)", "note": "Perhaps lower in rev-vdW-DF2, r²SCAN+rVV10, optB88-vdW and RPBE. The precursor's carbon has no sink in the model's main runs, so any that stays shuts the face, and limits the growth by assumption. A lack of deposition by the precursor alone, or a window's upper end, is therefore no sign that it's stable. In the other limit, if its carbon can also become graphite with no barrier, which may be too easy, the precursor alone first goes on depositing at 625 °C in rev-vdW-DF2. Only bare C atoms and chains become graphite, so any other fragments can jam the face, and delay that by over 100 K.", "rev-vdW-DF2": 323.0, "r²SCAN+rVV10": 323.0, "optB88-vdW": 323.0, "RPBE": 323.0}, {"member": "Mo(111)", "note": "Perhaps lower in rev-vdW-DF2, r²SCAN+rVV10, optB88-vdW and RPBE. As the precursor lands, a ligand already lets go of much of its hold on the metal, so its binding includes that, and its first barriers aren't those of the whole molecule. Whether a search finds such a form is partly chance, and can make similar precursors' binding differ by over 2 eV. The precursor's carbon has no sink in the model's main runs, so any that stays shuts the face, and limits the growth by assumption. A lack of deposition by the precursor alone, or a window's upper end, is therefore no sign that it's stable. In the other limit, if its carbon can also become graphite with no barrier, which may be too easy, the precursor alone first goes on depositing at 475 °C in rev-vdW-DF2. Only bare C atoms and chains become graphite, so any other fragments can jam the face, and delay that by over 100 K.", "rev-vdW-DF2": 323.0, "r²SCAN+rVV10": 323.0, "optB88-vdW": 323.0, "RPBE": 323.0}, {"member": "Mo(321)", "note": "Perhaps lower in rev-vdW-DF2, r²SCAN+rVV10, optB88-vdW and RPBE. In the model all sites are alike, and each fragment and top has the best place that was found, so on this face every site can act as the step's edge, and the terraces have no paths of their own. As the precursor lands, a ligand already lets go of much of its hold on the metal, so its binding includes that, and its first barriers aren't those of the whole molecule. Whether a search finds such a form is partly chance, and can make similar precursors' binding differ by over 2 eV. The precursor's carbon has no sink in the model's main runs, so any that stays shuts the face, and limits the growth by assumption. A lack of deposition by the precursor alone, or a window's upper end, is therefore no sign that it's stable. In the other limit, if its carbon can also become graphite with no barrier, which may be too easy, the precursor alone first goes on depositing at 500 °C in rev-vdW-DF2. Only bare C atoms and chains become graphite, so any other fragments can jam the face, and delay that by over 100 K. Near or below the simulated amounts of C*, DFT's layers rebuild the face or react, so their saturation is unsure, and a real face may go on reacting.", "rev-vdW-DF2": 323.0, "r²SCAN+rVV10": 323.0, "optB88-vdW": 323.0, "RPBE": 323.0}], "agreement": {"margin": 25.0, "all methods but RPBE": {"on_each_member's_sign": {"agree": 3, "disagree": 0}, "on_each_pair's_order": {"agree": 0, "disagree": 0, "too_close_to_tell": 3}}, "all methods": {"on_each_member's_sign": {"agree": 3, "disagree": 0}, "on_each_pair's_order": {"agree": 0, "disagree": 0, "too_close_to_tell": 3}}, "r²SCAN+rVV10 against rev-vdW-DF2": {"on_each_member's_sign": {"agree": 3, "disagree": 0}, "on_each_pair's_order": {"agree": 0, "disagree": 0, "too_close_to_tell": 3}, "mean_difference": 0.0, "mean_absolute_difference_as_percent_of_the_mean_size": 0.0, "mean_absolute_difference_in_changes_between_members_as_percent_of_their_mean_size": null}, "optB88-vdW against rev-vdW-DF2": {"on_each_member's_sign": {"agree": 3, "disagree": 0}, "on_each_pair's_order": {"agree": 0, "disagree": 0, "too_close_to_tell": 3}, "mean_difference": 0.0, "mean_absolute_difference_as_percent_of_the_mean_size": 0.0, "mean_absolute_difference_in_changes_between_members_as_percent_of_their_mean_size": null}, "RPBE against rev-vdW-DF2": {"on_each_member's_sign": {"agree": 3, "disagree": 0}, "on_each_pair's_order": {"agree": 0, "disagree": 0, "too_close_to_tell": 3}, "mean_difference": 0.0, "mean_absolute_difference_as_percent_of_the_mean_size": 0.0, "mean_absolute_difference_in_changes_between_members_as_percent_of_their_mean_size": null}}}, {"quantity": "the lowest temperature at which the precursor by itself goes on depositing if its carbon can also become graphite with no barrier, in K", "methods_and_checks": ["Our own mean-field simulations of thermal ALD on one face of the film, every 25 °C from 50 to 650 °C, with rate constants from plane-wave DFT: rev-vdW-DF2's structures and vibrations, and each functional's single points. Doses are 10 Pa of the precursor for 2 s and 100 Pa of each co-reactant for 10 s. optB88-vdW is close kin to rev-vdW-DF2, and RPBE has no dispersion, which can give a molecule a false barrier to landing. The model has only the film's own surface and buries free carbon only where a quantity says so, so it can miss the decomposition that ends a real window. It assumes that by-products never return, so that an uphill cycle can run, that a dose of Si or B limits itself, and that just one layer of a compound film can react in a cycle, and mixes freely. It also assumes that H and a co-reactant's own species don't crowd the precursor's, though in DFT's layers they do. Many windows rest on that, so a note gives rev-vdW-DF2's value with shared crowding where it differs. Each cycle has its own list of steps, whose choice can change a carbon-bearing precursor's growth hundreds of times, and decide whether there is any. A full layer can jam, since a step's products need their whole size in it, which can give a false lack of growth. Growth can be very sensitive to those sizes: making one residue 7% smaller cut one cycle's a hundredfold, and giving fragments that differ only in H their own sizes, in place of one, moved some onsets by over 200 K, in several functionals alike. Growth counts as the film's where it's near its composition, the precursor doesn't go on depositing with its residues, and no one foreign solid stays favoured, with over one atom a nm² of its foreign elements on the face, through all the doses (in unlimited growth, the precursor's) of the last cycle, or of most of the last ones where they swing. One usually is after some dose, so a real film may be impure. Growth doesn't count as self-limited where a longer dose of the precursor, or of a co-reactant with Al or Zn, was found to raise the deposit steeply, to several layers. All four functionals put every checked deposition from a halide, a carbonyl or RuO4 too far uphill, by about half of its enthalpy's mean size, so a lack of growth, or etching, may be false even where they agree. This model missed our pass mark against published processes (70% of each outcome right, and temperatures within 50 K, better than guessing their median and 75% in order). So did an earlier version, whose cases guided its changes. It ran at its own doses, on flat faces, and is fitted to no case, but wasn't built blind to any. Growth counted, self-limited or not, at any temperature that the paper tried, unless one foreign solid stayed favoured. The figures are rev-vdW-DF2's. Its new cases are too few for a pass. Of 6 processes that grew the metal, it grew it in 3, but all of those are just old cases with one more dose. In 6 that grew an oxide or a nitride, it grew no metal, but nothing else either. For 7 precursors, its temperatures of decomposition were a mean 219 K from the published ones (42% of the absolute temperature; +162 K with its sign), or 120 K (23%; +40 K) if their carbon can become graphite, against 85 K for guessing their median. Many of the published ones are only upper bounds, and one is disputed. On the old cases, which are no test of the changes, it grew the metal in 19 of the 24 that did (RPBE in 4, and rev-vdW-DF2 in 2 if every adsorbate crowds every other), and wrongly in 3 of the 11 that didn't. It was off by 78 K (16%; +58 K) in 18 lowest reported temperatures of growth, against 47 K for guessing, and by 267 K (50%; +255 K) in 8 of decomposition, or 126 K (24%; +37 K) with graphite, against 86 K. Temperatures outside 50 to 650 °C count as those ends, and without graphite 9 of the 15 precursors didn't decompose below 650 °C. Most of the processes that grew the metal burn the ligands of Ru, Rh or Ir, and none confirms the model's growth from a chloride, or of a silicide or an aluminide. The model also missed our pass mark on published processes for Co, Cu, Ni, Pt, W and four nitrides, with no silicide or aluminide among them. They were listed beforehand, but the model was then changed after runs on closely related cycles, and a few weren't calculated. In rev-vdW-DF2 it grew the metal in 13 of 15 that did (7 if every adsorbate crowds every other, and 4 in RPBE), though two of those were only a Cu precursor's own decomposition. The count stayed at 13 until more of nitrogen's steps were added, which made it 14, but that came after these results had been seen, so the gain is no test. It grew the metal in just 2 of 12 more that had been set aside as poorer tests. It grew a conducting nitride in 2 of 10 that did, and only from 450 °C. Of 28 that gave an oxide, another nitride or nothing, it wrongly grew the conductor in 11 (4 with that crowding), and nothing in 14. With O₂ or O₃ as the only co-reactant, all 12 processes of Co, Cu, Ni and W really gave oxides, but it gave the metal in 7. It was off by a mean 122 K (23% of the absolute temperature; +89 K with its sign) in 11 lowest reported temperatures of growth, most of all on the nitrides, against 79 K for guessing their median. In 11 temperatures of decomposition, many only bounds and none on Cu or Ni, it was off by 264 K (51%; +264 K), or 135 K (26%; +84 K) with graphite, against 66 K. Those figures count as 650 °C the 2 that didn't grow below that, and the 7 that didn't decompose (1 with graphite)."], "members": [{"member": "Mo(110)", "note": "No temperature can be given in r²SCAN+rVV10 and RPBE. The precursor's carbon has no sink in the model's main runs, so any that stays shuts the face, and limits the growth by assumption. A lack of deposition by the precursor alone, or a window's upper end, is therefore no sign that it's stable. In the other limit, if its carbon can also become graphite with no barrier, which may be too easy, the precursor alone first goes on depositing at 625 °C in rev-vdW-DF2. Only bare C atoms and chains become graphite, so any other fragments can jam the face, and delay that by over 100 K.", "rev-vdW-DF2": 898.0, "optB88-vdW": 898.0}, {"member": "Mo(111)", "note": "As the precursor lands, a ligand already lets go of much of its hold on the metal, so its binding includes that, and its first barriers aren't those of the whole molecule. Whether a search finds such a form is partly chance, and can make similar precursors' binding differ by over 2 eV. The precursor's carbon has no sink in the model's main runs, so any that stays shuts the face, and limits the growth by assumption. A lack of deposition by the precursor alone, or a window's upper end, is therefore no sign that it's stable. In the other limit, if its carbon can also become graphite with no barrier, which may be too easy, the precursor alone first goes on depositing at 475 °C in rev-vdW-DF2. Only bare C atoms and chains become graphite, so any other fragments can jam the face, and delay that by over 100 K.", "rev-vdW-DF2": 748.0, "r²SCAN+rVV10": 773.0, "optB88-vdW": 548.0, "RPBE": 623.0}, {"member": "Mo(321)", "note": "In the model all sites are alike, and each fragment and top has the best place that was found, so on this face every site can act as the step's edge, and the terraces have no paths of their own. As the precursor lands, a ligand already lets go of much of its hold on the metal, so its binding includes that, and its first barriers aren't those of the whole molecule. Whether a search finds such a form is partly chance, and can make similar precursors' binding differ by over 2 eV. The precursor's carbon has no sink in the model's main runs, so any that stays shuts the face, and limits the growth by assumption. A lack of deposition by the precursor alone, or a window's upper end, is therefore no sign that it's stable. In the other limit, if its carbon can also become graphite with no barrier, which may be too easy, the precursor alone first goes on depositing at 500 °C in rev-vdW-DF2. Only bare C atoms and chains become graphite, so any other fragments can jam the face, and delay that by over 100 K. Near or below the simulated amounts of C*, DFT's layers rebuild the face or react, so their saturation is unsure, and a real face may go on reacting.", "rev-vdW-DF2": 773.0, "r²SCAN+rVV10": 823.0, "optB88-vdW": 773.0, "RPBE": 698.0}], "agreement": {"margin": 25.0, "all methods but RPBE": {"on_each_member's_sign": {"agree": 3, "disagree": 0}, "on_each_pair's_order": {"agree": 2, "disagree": 0, "too_close_to_tell": 1}}, "all methods": {"on_each_member's_sign": {"agree": 3, "disagree": 0}, "on_each_pair's_order": {"agree": 2, "disagree": 0, "too_close_to_tell": 1}}, "optB88-vdW against rev-vdW-DF2": {"on_each_member's_sign": {"agree": 3, "disagree": 0}, "on_each_pair's_order": {"agree": 2, "disagree": 0, "too_close_to_tell": 1}, "mean_difference": -66.7, "mean_absolute_difference_as_percent_of_the_mean_size": 8.3, "mean_absolute_difference_in_changes_between_members_as_percent_of_their_mean_size": 133.3}, "r²SCAN+rVV10 against rev-vdW-DF2": {"on_each_member's_sign": {"agree": 2, "disagree": 0}, "on_each_pair's_order": {"agree": 0, "disagree": 0, "too_close_to_tell": 1}, "mean_difference": 37.5, "mean_absolute_difference_as_percent_of_the_mean_size": 4.9, "mean_absolute_difference_in_changes_between_members_as_percent_of_their_mean_size": null}, "RPBE against rev-vdW-DF2": {"on_each_member's_sign": {"agree": 2, "disagree": 0}, "on_each_pair's_order": {"agree": 0, "disagree": 0, "too_close_to_tell": 1}, "mean_difference": -100.0, "mean_absolute_difference_as_percent_of_the_mean_size": 13.1, "mean_absolute_difference_in_changes_between_members_as_percent_of_their_mean_size": null}}}, {"quantity": "the width of the film's window of self-limited growth up to 400 °C, in K (25 for each temperature in it)", "methods_and_checks": ["Our own mean-field simulations of thermal ALD on one face of the film, every 25 °C from 50 to 650 °C, with rate constants from plane-wave DFT: rev-vdW-DF2's structures and vibrations, and each functional's single points. Doses are 10 Pa of the precursor for 2 s and 100 Pa of each co-reactant for 10 s. optB88-vdW is close kin to rev-vdW-DF2, and RPBE has no dispersion, which can give a molecule a false barrier to landing. The model has only the film's own surface and buries free carbon only where a quantity says so, so it can miss the decomposition that ends a real window. It assumes that by-products never return, so that an uphill cycle can run, that a dose of Si or B limits itself, and that just one layer of a compound film can react in a cycle, and mixes freely. It also assumes that H and a co-reactant's own species don't crowd the precursor's, though in DFT's layers they do. Many windows rest on that, so a note gives rev-vdW-DF2's value with shared crowding where it differs. Each cycle has its own list of steps, whose choice can change a carbon-bearing precursor's growth hundreds of times, and decide whether there is any. A full layer can jam, since a step's products need their whole size in it, which can give a false lack of growth. Growth can be very sensitive to those sizes: making one residue 7% smaller cut one cycle's a hundredfold, and giving fragments that differ only in H their own sizes, in place of one, moved some onsets by over 200 K, in several functionals alike. Growth counts as the film's where it's near its composition, the precursor doesn't go on depositing with its residues, and no one foreign solid stays favoured, with over one atom a nm² of its foreign elements on the face, through all the doses (in unlimited growth, the precursor's) of the last cycle, or of most of the last ones where they swing. One usually is after some dose, so a real film may be impure. Growth doesn't count as self-limited where a longer dose of the precursor, or of a co-reactant with Al or Zn, was found to raise the deposit steeply, to several layers. All four functionals put every checked deposition from a halide, a carbonyl or RuO4 too far uphill, by about half of its enthalpy's mean size, so a lack of growth, or etching, may be false even where they agree. This model missed our pass mark against published processes (70% of each outcome right, and temperatures within 50 K, better than guessing their median and 75% in order). So did an earlier version, whose cases guided its changes. It ran at its own doses, on flat faces, and is fitted to no case, but wasn't built blind to any. Growth counted, self-limited or not, at any temperature that the paper tried, unless one foreign solid stayed favoured. The figures are rev-vdW-DF2's. Its new cases are too few for a pass. Of 6 processes that grew the metal, it grew it in 3, but all of those are just old cases with one more dose. In 6 that grew an oxide or a nitride, it grew no metal, but nothing else either. For 7 precursors, its temperatures of decomposition were a mean 219 K from the published ones (42% of the absolute temperature; +162 K with its sign), or 120 K (23%; +40 K) if their carbon can become graphite, against 85 K for guessing their median. Many of the published ones are only upper bounds, and one is disputed. On the old cases, which are no test of the changes, it grew the metal in 19 of the 24 that did (RPBE in 4, and rev-vdW-DF2 in 2 if every adsorbate crowds every other), and wrongly in 3 of the 11 that didn't. It was off by 78 K (16%; +58 K) in 18 lowest reported temperatures of growth, against 47 K for guessing, and by 267 K (50%; +255 K) in 8 of decomposition, or 126 K (24%; +37 K) with graphite, against 86 K. Temperatures outside 50 to 650 °C count as those ends, and without graphite 9 of the 15 precursors didn't decompose below 650 °C. Most of the processes that grew the metal burn the ligands of Ru, Rh or Ir, and none confirms the model's growth from a chloride, or of a silicide or an aluminide. The model also missed our pass mark on published processes for Co, Cu, Ni, Pt, W and four nitrides, with no silicide or aluminide among them. They were listed beforehand, but the model was then changed after runs on closely related cycles, and a few weren't calculated. In rev-vdW-DF2 it grew the metal in 13 of 15 that did (7 if every adsorbate crowds every other, and 4 in RPBE), though two of those were only a Cu precursor's own decomposition. The count stayed at 13 until more of nitrogen's steps were added, which made it 14, but that came after these results had been seen, so the gain is no test. It grew the metal in just 2 of 12 more that had been set aside as poorer tests. It grew a conducting nitride in 2 of 10 that did, and only from 450 °C. Of 28 that gave an oxide, another nitride or nothing, it wrongly grew the conductor in 11 (4 with that crowding), and nothing in 14. With O₂ or O₃ as the only co-reactant, all 12 processes of Co, Cu, Ni and W really gave oxides, but it gave the metal in 7. It was off by a mean 122 K (23% of the absolute temperature; +89 K with its sign) in 11 lowest reported temperatures of growth, most of all on the nitrides, against 79 K for guessing their median. In 11 temperatures of decomposition, many only bounds and none on Cu or Ni, it was off by 264 K (51%; +264 K), or 135 K (26%; +84 K) with graphite, against 66 K. Those figures count as 650 °C the 2 that didn't grow below that, and the 7 that didn't decompose (1 with graphite)."], "members": [{"member": "Mo(110)", "note": "The precursor's carbon has no sink in the model's main runs, so any that stays shuts the face, and limits the growth by assumption. A lack of deposition by the precursor alone, or a window's upper end, is therefore no sign that it's stable. In the other limit, if its carbon can also become graphite with no barrier, which may be too easy, the precursor alone first goes on depositing at 625 °C in rev-vdW-DF2. Only bare C atoms and chains become graphite, so any other fragments can jam the face, and delay that by over 100 K.", "rev-vdW-DF2": 0.0, "r²SCAN+rVV10": 0.0, "optB88-vdW": 0.0, "RPBE": 0.0}, {"member": "Mo(111)", "note": "As the precursor lands, a ligand already lets go of much of its hold on the metal, so its binding includes that, and its first barriers aren't those of the whole molecule. Whether a search finds such a form is partly chance, and can make similar precursors' binding differ by over 2 eV. The precursor's carbon has no sink in the model's main runs, so any that stays shuts the face, and limits the growth by assumption. A lack of deposition by the precursor alone, or a window's upper end, is therefore no sign that it's stable. In the other limit, if its carbon can also become graphite with no barrier, which may be too easy, the precursor alone first goes on depositing at 475 °C in rev-vdW-DF2. Only bare C atoms and chains become graphite, so any other fragments can jam the face, and delay that by over 100 K. Near or below the simulated amounts of N*, DFT's layers rebuild the face or react, so their saturation is unsure, and a real face may go on reacting.", "rev-vdW-DF2": 0.0, "r²SCAN+rVV10": 0.0, "optB88-vdW": 0.0, "RPBE": 0.0}, {"member": "Mo(321)", "note": "In the model all sites are alike, and each fragment and top has the best place that was found, so on this face every site can act as the step's edge, and the terraces have no paths of their own. As the precursor lands, a ligand already lets go of much of its hold on the metal, so its binding includes that, and its first barriers aren't those of the whole molecule. Whether a search finds such a form is partly chance, and can make similar precursors' binding differ by over 2 eV. The precursor's carbon has no sink in the model's main runs, so any that stays shuts the face, and limits the growth by assumption. A lack of deposition by the precursor alone, or a window's upper end, is therefore no sign that it's stable. In the other limit, if its carbon can also become graphite with no barrier, which may be too easy, the precursor alone first goes on depositing at 500 °C in rev-vdW-DF2. Only bare C atoms and chains become graphite, so any other fragments can jam the face, and delay that by over 100 K. Near or below the simulated amounts of C* and N*, DFT's layers rebuild the face or react, so their saturation is unsure, and a real face may go on reacting.", "rev-vdW-DF2": 0.0, "r²SCAN+rVV10": 0.0, "optB88-vdW": 0.0, "RPBE": 0.0}], "agreement": {"margin": 25.0, "all methods but RPBE": {"on_each_member's_sign": {"agree": 0, "disagree": 0, "too_close_to_tell": 3}, "on_each_pair's_order": {"agree": 0, "disagree": 0, "too_close_to_tell": 3}}, "all methods": {"on_each_member's_sign": {"agree": 0, "disagree": 0, "too_close_to_tell": 3}, "on_each_pair's_order": {"agree": 0, "disagree": 0, "too_close_to_tell": 3}}, "r²SCAN+rVV10 against rev-vdW-DF2": {"on_each_member's_sign": {"agree": 0, "disagree": 0, "too_close_to_tell": 3}, "on_each_pair's_order": {"agree": 0, "disagree": 0, "too_close_to_tell": 3}, "mean_difference": 0.0, "mean_absolute_difference_as_percent_of_the_mean_size": null, "mean_absolute_difference_in_changes_between_members_as_percent_of_their_mean_size": null}, "optB88-vdW against rev-vdW-DF2": {"on_each_member's_sign": {"agree": 0, "disagree": 0, "too_close_to_tell": 3}, "on_each_pair's_order": {"agree": 0, "disagree": 0, "too_close_to_tell": 3}, "mean_difference": 0.0, "mean_absolute_difference_as_percent_of_the_mean_size": null, "mean_absolute_difference_in_changes_between_members_as_percent_of_their_mean_size": null}, "RPBE against rev-vdW-DF2": {"on_each_member's_sign": {"agree": 0, "disagree": 0, "too_close_to_tell": 3}, "on_each_pair's_order": {"agree": 0, "disagree": 0, "too_close_to_tell": 3}, "mean_difference": 0.0, "mean_absolute_difference_as_percent_of_the_mean_size": null, "mean_absolute_difference_in_changes_between_members_as_percent_of_their_mean_size": null}}}]}